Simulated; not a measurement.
{"property": "local vibrational modes of a defect", "host": "SiGe, ordered as zinc blende (the real alloy is random)", "formula": "SiGe", "defect": "an interstitial H paired with an interstitial O", "symbol": "H_i–O_i", "charge": "-1", "space_group_of_the_host": "F-43m", "series": ["Local modes of an interstitial H paired with another defect, in SiGe, ordered as zinc blende (the real alloy is random)", "Local modes of H_i–O_i in SiGe, ordered as zinc blende (the real alloy is random), by charge", "Local modes of H_i–O_i(-1) across hosts"], "method": "Every value is calculated by DFT, and not measured, in the plane-wave PAW program VASP 6.6.1, and is in the meta-GGA r²SCAN unless it's under another method's name. The cell has 64 sites, on the lattice of r²SCAN in our DFT code, with a shifted 2×2×2 k-mesh, a cutoff of 500 eV and the PAW files Ge_d, H_GW, O_GW_new and Si. Its charge has a uniform background, and its forces no correction for that. Each run began with a rough one in PBEsol, from neutral atoms, whose mismatch in charge can set off a BRMIX warning there. The form and spin that it starts from were the lowest at this charge in HSE06, in a search of many sites, shapes and spins in our DFT code, on an earlier build, in which this charge is stable for some Fermi levels. That leaves out states whose carrier spreads into the host's bands. Such a search misses a lower form in about 4% of cases. r²SCAN relaxed that start, and moved each light atom (H#2 and O#1) by ±0.02 Å along three axes. The other force constants began as the perfect supercell's in r²SCAN, with guessed springs for new bonds. Those that a local mode needs were then calculated, by further moves along it, until at least 95% of it lay along calculated moves. That analysis is by our own code. To compare methods, r²SCAN, the screened hybrid HSE06 and the GGAs PBEsol and RPBE were each set to relax the defect in a cell of 64 sites with one k-point, and to move it there along the highest of those modes, up to three (only the highest of a degenerate set), allowing for a small change in their shape. All keep that one lattice. Each method's own would change its values. A stretch's anharmonic levels solve Schrödinger's equation on r²SCAN's curve along that mode alone. That leaves out its coupling to bends, rotation and the neighbours' own motion, which matters most for H between two atoms or in a strong hydrogen bond. There is no dispersion term, spin–orbit coupling, temperature or zero-point expansion of the lattice.", "lab_check": "For modes of H, r²SCAN passed a check against 43 measured lines, mostly stretches, in Si, Ge, III–V and II–VI compounds and oxides. Taking the anharmonic fundamental where one is given, it was 3.3% off on average and 12% at worst, and its changes between defects in one host were 15% off, with the right sign in all 61 that were over 3%. Ten of those stretches have only a harmonic value, which was 5% too high on average. With the same anharmonic shifts, HSE06 was about 4% off (mostly too high), PBEsol 6% (mostly too low) and RPBE 3%. For modes of heavier atoms, r²SCAN passed a check against 45 measured lines in semiconductors, with none in an oxide. It found no mode for one. Its harmonic values of the rest were 2.0% off on average and 9% at worst, and its changes between defects in one host were 8% off, with the right sign in 269 of the 270 that were over 3%. HSE06 was about 2% off, and PBEsol and RPBE 3 to 4% too low. Over both H and heavier atoms, 45 isotope shifts were 4.6% off. Most of the measured lines were read in abstracts, reviews and tables, and no mode in a gap of the host's bands was among them.", "known_error": "No larger cell was tried in this host. In silicon, a cell of this size with this k-mesh mostly gave wavenumbers up to 3% lower than one of 216 sites, and another structure for H beside Pt or Ag. Harder PAW files at 950 eV changed 115 defects' modes by 0.5% on average and 7% at most. Moving every atom changed three defects' by at most 0.2%. A mode near a band's edge can count as local in one cell and not in another, and one can be missed if it's weakly localised, above all in a gap, or if it lies mostly on a displaced neighbour. Under 1,000 cm⁻¹ HSE06's values, which come from its forces, are now and then rough. ", "definitions": "A local mode here lies outside the perfect crystal's phonon bands (over 1% above their top, or in a gap and 2.5% clear of them), and has at least 30% of its kinetic energy on the light atoms and their neighbours. The defect's other atoms may have modes of their own, which are given apart, and only where they were calculated and lie over 2% above the bands. The point group is that of the atoms within about 3 Å of the defect, to 0.05 Å. Modes that it makes degenerate are given as one, at their mean, since the cell's shape and its k-points can split them, and can lower the point group too. Wavenumbers are harmonic unless they're called anharmonic, and are for each element's commonest isotope. Whether a mode shows in infrared absorption or Raman scattering isn't calculated. A light atom's force constants and own wavenumbers are with every other atom held, along its three principal axes, and aren't lines of a spectrum. Its quartiles are those of the wavenumbers among which its kinetic energy along that axis is shared once all atoms move. Inside the host's bands these are rough, since they rest mostly on the perfect crystal's force constants, and are no sharp lines. A small v is a vacancy.", "notes": ["The perfect host's force constants were calculated with the PAW file Ge_d_GW in place of Ge_d."], "structure_in_r²SCAN": {"shape": "One O lies between the sites, with 1 Si at 1.64 Å and 1 Ge at 1.81 Å. One H lies between the sites, with 1 Si at 1.60 Å. Those two atoms are 2.34 Å apart.", "point_group": "Cs", "atoms_Å": {"O#1": "0.000 0.000 0.000", "H#2": "2.070 -0.766 -0.775", "Si#3": "1.581 0.312 0.305", "Ge#4": "-0.489 -1.229 -1.236", "Ge#5": "2.774 -0.966 1.884", "Ge#6": "2.772 1.892 -0.974", "Si#7": "1.334 -2.297 -2.305", "Ge#8": "0.150 1.821 1.813"}, "largest_force_left_eV/Å": 0.009}, "electrons_in_r²SCAN": {"net_spin_μB": 0, "least_gap_within_one_spin_at_the_k_point_eV": 0.99, "energies_of_other_net_spins_above_it_unrelaxed_with_64_sites_and_one_k_point_eV": {"2 μB": 1.26}}, "top_of_the_host's_phonon_bands_in_r²SCAN": "416 cm⁻¹, from the force constants of a perfect cell of 216 sites.", "local_modes": [{"r²SCAN_wavenumber_cm⁻¹": 1513, "degeneracy": 1, "lies": "264% above the host's phonon bands", "motion": "It mainly stretches Si#3–H#2.", "shares_of_its_kinetic_energy": {"H#2": 0.98}, "moves_for_a_longest_of_1": {"H#2": "0.42 -0.64 -0.64"}, "changes_of_bonds_with_those_moves": {"H#2–Si#3": 1.02}, "direction_of_H#2's_move": "11° from a ⟨111⟩ direction", "isotopes_in_r²SCAN": [{"change": "D in place of H at H#2", "wavenumber_cm⁻¹": 1083, "shift_cm⁻¹": -430.4, "ratio_of_H's_to_D's": 1.398}], "anharmonic_in_r²SCAN": {"fundamental_cm⁻¹": "not given, as the stretch pulls on the neighbours too hard for one coordinate to describe it, which makes its harmonic value rough too", "change_in_Si#3–H#2_in_Å_and_energy_in_eV": ["-0.380 1.275", "-0.190 0.219", "0.000 0.000", "0.190 0.107", "0.380 0.317", "0.570 0.547", "0.761 0.782"]}, "by_method_with_64_sites_and_one_k_point_cm⁻¹": {"r²SCAN": 1507, "HSE06": 1530, "PBEsol": 1342, "RPBE": 1441}, "methods'_range_as_%_of_their_mean": 12.9}, {"r²SCAN_wavenumber_cm⁻¹": 939, "degeneracy": 1, "lies": "126% above the host's phonon bands", "motion": "It's shared by O#1 and H#2.", "shares_of_its_kinetic_energy": {"H#2": 0.64, "O#1": 0.29, "Si#3": 0.06}, "moves_for_a_longest_of_1": {"O#1": "-0.16 -0.04 -0.04", "H#2": "0.90 0.32 0.30", "Si#3": "0.06 0.00 0.00"}, "changes_of_bonds_with_those_moves": {"H#2–Si#3": -0.16, "O#1–Si#3": 0.23, "O#1–Ge#4": -0.1}, "direction_of_H#2's_move": "26° from a ⟨100⟩ direction", "isotopes_in_r²SCAN": [{"change": "D in place of H at H#2", "no_value": "It then mixes with other modes, or no longer counts as local."}, {"change": "¹⁸O in place of ¹⁶O at O#1", "wavenumber_cm⁻¹": 929, "shift_cm⁻¹": -10.3}, {"change": "³⁰Si in place of ²⁸Si at Si#3", "wavenumber_cm⁻¹": 938, "shift_cm⁻¹": -1.6}], "by_method_with_64_sites_and_one_k_point_cm⁻¹": {"r²SCAN": 948, "HSE06": 956, "PBEsol": 887, "RPBE": 899}, "methods'_range_as_%_of_their_mean": 7.5}, {"r²SCAN_wavenumber_cm⁻¹": 894, "degeneracy": 1, "lies": "115% above the host's phonon bands", "motion": "It's shared by O#1 and H#2.", "shares_of_its_kinetic_energy": {"O#1": 0.43, "H#2": 0.32, "Si#3": 0.24}, "moves_for_a_longest_of_1": {"O#1": "-0.23 -0.13 -0.13", "H#2": "-0.93 -0.27 -0.26", "Si#3": "0.16 0.03 0.03"}, "changes_of_bonds_with_those_moves": {"O#1–Si#3": 0.43, "O#1–Ge#4": -0.25}, "direction_of_O#1's_move": "16° from a ⟨111⟩ direction", "isotopes_in_r²SCAN": [{"change": "D in place of H at H#2", "no_value": "It then mixes with other modes, or no longer counts as local."}, {"change": "¹⁸O in place of ¹⁶O at O#1", "wavenumber_cm⁻¹": 867, "shift_cm⁻¹": -27.1}, {"change": "³⁰Si in place of ²⁸Si at Si#3", "wavenumber_cm⁻¹": 887, "shift_cm⁻¹": -7.3}], "by_method_with_64_sites_and_one_k_point_cm⁻¹": {"r²SCAN": 894, "HSE06": 906, "PBEsol": 840, "RPBE": 853}, "methods'_range_as_%_of_their_mean": 7.5}, {"r²SCAN_wavenumber_cm⁻¹": 787, "degeneracy": 1, "lies": "89% above the host's phonon bands", "motion": "H#2 moves across its bond to Si#3: a bend, or wag.", "shares_of_its_kinetic_energy": {"H#2": 0.97, "Si#3": 0.03}, "moves_for_a_longest_of_1": {"H#2": "-0.01 0.70 -0.71"}, "direction_of_H#2's_move": "1° from a ⟨110⟩ direction", "isotopes_in_r²SCAN": [{"change": "D in place of H at H#2", "wavenumber_cm⁻¹": 570, "shift_cm⁻¹": -216.7, "ratio_of_H's_to_D's": 1.38}, {"change": "³⁰Si in place of ²⁸Si at Si#3", "wavenumber_cm⁻¹": 786, "shift_cm⁻¹": -0.7}]}, {"r²SCAN_wavenumber_cm⁻¹": 564, "degeneracy": 1, "lies": "36% above the host's phonon bands", "motion": "It mainly stretches Ge#4–O#1.", "shares_of_its_kinetic_energy": {"O#1": 0.62, "Si#3": 0.22, "Ge#4": 0.15}, "moves_for_a_longest_of_1": {"O#1": "-0.21 0.69 0.70", "H#2": "-0.35 0.00 -0.01", "Si#3": "0.44 0.07 0.07", "Ge#4": "-0.05 -0.15 -0.16"}, "changes_of_bonds_with_those_moves": {"H#2–Si#3": -0.14, "O#1–Si#3": 0.39, "O#1–Ge#4": 1.11}, "direction_of_O#1's_move": "12° from a ⟨110⟩ direction", "isotopes_in_r²SCAN": [{"change": "¹⁸O in place of ¹⁶O at O#1", "wavenumber_cm⁻¹": 544, "shift_cm⁻¹": -19.9}]}, {"r²SCAN_wavenumber_cm⁻¹": 441, "degeneracy": 1, "lies": "6% above the host's phonon bands", "motion": "It's mostly a motion of other atoms, with under a tenth of its kinetic energy on H#2 and O#1.", "shares_of_its_kinetic_energy": {"Si#3": 0.73, "Ge#5": 0.09, "Ge#6": 0.09}, "moves_for_a_longest_of_1": {"O#1": "0.00 0.09 -0.09", "H#2": "0.00 -0.59 0.59", "Si#3": "0.00 -0.71 0.71", "Ge#5": "-0.08 0.10 -0.17", "Ge#6": "0.08 0.17 -0.10", "Si#7": "0.00 0.06 -0.06"}, "isotopes_in_r²SCAN": [{"change": "³⁰Si in place of ²⁸Si at Si#3", "wavenumber_cm⁻¹": 430, "shift_cm⁻¹": -10.7}]}, {"r²SCAN_wavenumber_cm⁻¹": 313, "degeneracy": 1, "lies": "in the gap between the host's phonon bands, from 244 to 345 cm⁻¹", "shares_of_its_kinetic_energy": {"Si#3": 0.34, "O#1": 0.26, "Si#7": 0.14, "Ge#5": 0.04, "Ge#6": 0.04, "Ge#4": 0.02}, "moves_for_a_longest_of_1": {"O#1": "0.88 -0.33 -0.34", "H#2": "0.92 0.25 0.26", "Si#3": "0.46 0.52 0.52", "Ge#4": "-0.08 -0.08 -0.08", "Ge#5": "-0.11 0.09 -0.13", "Ge#6": "-0.11 -0.12 0.09", "Si#7": "0.20 0.36 0.36"}, "changes_of_bonds_with_those_moves": {"H#2–Si#3": 0.5}, "direction_of_O#1's_move": "27° from a ⟨111⟩ direction", "isotopes_in_r²SCAN": [{"change": "¹⁸O in place of ¹⁶O at O#1", "wavenumber_cm⁻¹": 308, "shift_cm⁻¹": -5.0}, {"change": "³⁰Si in place of ²⁸Si at Si#3", "wavenumber_cm⁻¹": 309, "shift_cm⁻¹": -4.0}]}, {"r²SCAN_wavenumber_cm⁻¹": 254, "degeneracy": 1, "lies": "in the gap between the host's phonon bands, from 244 to 345 cm⁻¹", "motion": "It's mostly a motion of other atoms, with under a tenth of its kinetic energy on H#2 and O#1.", "shares_of_its_kinetic_energy": {"Si#3": 0.46, "Ge#6": 0.12, "Ge#5": 0.12, "Ge#8": 0.08, "Ge#4": 0.06, "O#1": 0.05}, "moves_for_a_longest_of_1": {"O#1": "-0.44 0.01 0.01", "H#2": "-0.37 0.42 0.42", "Si#3": "-0.54 0.59 0.60", "Ge#4": "-0.08 -0.15 -0.15", "Ge#5": "0.19 -0.18 0.18", "Ge#6": "0.18 0.18 -0.18", "Si#7": "0.07 0.07 0.08", "Ge#8": "0.15 -0.15 -0.15"}, "changes_of_bonds_with_those_moves": {"H#2–Si#3": 0.29, "O#1–Si#3": 0.12, "O#1–Ge#4": 0.11}, "isotopes_in_r²SCAN": [{"change": "¹⁸O in place of ¹⁶O at O#1", "wavenumber_cm⁻¹": 253, "shift_cm⁻¹": -0.8}, {"change": "³⁰Si in place of ²⁸Si at Si#3", "no_value": "It then mixes with other modes, or no longer counts as local."}]}], "light_atoms_in_r²SCAN": [{"atom": "H#2", "neighbours_Å": {"Si#3": 1.602}, "principal_axes": [{"axis": "-0.41 0.64 0.64", "force_constant_eV/Å²": 8.31, "own_wavenumber_cm⁻¹": 1498, "quartiles_cm⁻¹": [1510, 1510, 1510]}, {"axis": "0.91 0.30 0.28", "force_constant_eV/Å²": 3.06, "own_wavenumber_cm⁻¹": 908, "quartiles_cm⁻¹": [890, 940, 940]}, {"axis": "0.01 -0.70 0.71", "force_constant_eV/Å²": 2.24, "own_wavenumber_cm⁻¹": 777, "quartiles_cm⁻¹": [790, 790, 790]}], "harmonic_zero_point_energy_saved_by_D_meV": 57}, {"atom": "O#1", "neighbours_Å": {"Si#3": 1.64, "Ge#4": 1.811}, "angle_between_them_°": 121, "principal_axes": [{"axis": "-0.82 -0.41 -0.41", "force_constant_eV/Å²": 36.9, "own_wavenumber_cm⁻¹": 792, "quartiles_cm⁻¹": [560, 890, 940]}, {"axis": "-0.58 0.58 0.58", "force_constant_eV/Å²": 13.6, "own_wavenumber_cm⁻¹": 481, "quartiles_cm⁻¹": [310, 560, 560]}, {"axis": "0.00 -0.71 0.70", "force_constant_eV/Å²": 1.42, "own_wavenumber_cm⁻¹": 155, "quartiles_cm⁻¹": [60, 150, 170]}]}], "bonds_by_method_with_64_sites_and_one_k_point_Å": {"H#2–Si#3": {"r²SCAN": 1.607, "HSE06": 1.607, "PBEsol": 1.653, "RPBE": 1.623}, "O#1–Si#3": {"r²SCAN": 1.639, "HSE06": 1.635, "PBEsol": 1.652, "RPBE": 1.656}}, "host_crystal": {"primitive_cell_Å": ["2.7734 -2.7734 0.0000", "-2.7734 0.0000 -2.7734", "2.7734 2.7734 0.0000"], "supercell_matrices": {"64 sites": [[2, 4, 2], [2, 0, 2], [2, 0, -2]]}}, "run_times": ["r²SCAN relaxation, force constants and local modes, in VASP, in the small cell, on a 2×2×2 k-mesh (66 atoms): 8,423 s on 32 vCPUs (AMD EPYC).", "r²SCAN relaxation and displacements, in VASP, in the small cell (66 atoms): 898 s on 16 vCPUs (AMD EPYC).", "HSE06 relaxation and displacements, in VASP, in the small cell (66 atoms): 2,392 s on 32 vCPUs (AMD EPYC).", "PBEsol relaxation and displacements, in VASP, in the small cell (66 atoms): 484 s on 16 vCPUs (AMD EPYC).", "RPBE relaxation and displacements, in VASP, in the small cell (66 atoms): 714 s on 16 vCPUs (Intel Xeon).", "r²SCAN single point at another spin, in VASP, in the small cell (66 atoms): 322 s on 16 vCPUs (AMD EPYC)."]}